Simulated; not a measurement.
{"material": "P-42₁m BaTe₃(001) on Fd-3m Co₃O₄(100)", "family": "junctions of semiconductors and insulators", "design": {"substrate": "Co3O4", "film": "BaTe3", "fit": 1}, "method": "One abrupt interface between two stoichiometric slabs in vacuum, at 0 K, with the film strained to the substrate. Indices are on the axes of each space group's standard setting. Each crystal was relaxed beforehand in r²SCAN+rVV10 in VASP. The learned potential PET-MAD ranked its faces and endings, and with D3 chose the arrangement, and but for magnetic metals and some other magnets set the film's thinning and inner displacements and each slab's far face, which DFT holds as they are. r²SCAN+rVV10 in our DFT code (PAW, 480 eV, dipole correction) relaxed up to 6 Å on each side of the interface, and the same atoms of each slab alone, for up to three pairs of endings. The values are those of the pair with the highest work of separation less the cost of its two cuts, which is the potential's less what the bare slabs gain in DFT. Band edges are those of the unstrained bulk crystals in HSE06, plus any spin–orbit shift from r²SCAN in VASP, lined up by the atoms' potentials in each slab's middle, and followed to the interface along any field there.", "check_against_measurements": {"summary": "The valence offsets were compared with published measurements on 103 pairs, whatever face was measured, and the conduction offsets on 40, many of them derived from measured gaps. They were 0.91 and 0.93 eV off (root mean square). Half of the valence offsets were within 0.38 eV, but 19 missed by over 1 eV, and the worst by 3.9 eV. Sorted afterwards, those with a face that is said to be made neutral by a partly filled plane, or with a warning of a field, did no better than predicting no change, and those with a gap of over 6 eV were about 1.2 eV off. The work and the dipole are unchecked. About a fifth of the library was added after this comparison: most of its magnets, ordered alloys and semimetals, every crystal of over 24 atoms, and those with Pr, Nd or a noble gas.", "properties": {"valence offset": {"bar": "missed, with a mean error in a change of 0.92 eV, against a bar of 0.35 and 1.76 for predicting no change", "least_change_taken_as_resolved": "0.95 eV"}, "conduction offset": {"bar": "missed, with a mean error in a change of 0.70 eV, against a bar of 0.35 and 1.42 for predicting no change", "least_change_taken_as_resolved": "0.95 eV"}}}, "known_limit": "Our DFT code often warns that a k-mesh, which is shifted off Γ, lacks the crystal's symmetry. For 107 bulk crystals with that warning, the HSE06 gaps were within 0.1 eV of VASP's. Its effect on the slabs is untested.", "warnings": ["HSE06 can miss a magnet's gap by over 1 eV. It makes those of iron(III)'s and chromium(III)'s oxides too wide, and those of manganese(II)'s compounds too narrow.", "Nothing tests how far the two crystals would react in time, or whether this interface could be grown. Other faces, endings or oxygen contents can give very different values."], "caution": "Some of these results are doubtful; see the notes after them.", "substrate": {"formula": "Co3O4", "space_group": "Fd-3m", "lattice_lengths_A": [8.024, 8.024, 8.024], "face": "(100)", "cells_in_the_ending": 1, "outer_planes_before_relaxing": "CoO₂, Co at 1.1 Å, Co₂O₄ at 2.1 Å (the cut goes through a plane of Co₂O₄, and leaves it partly filled, with CoO₂)", "on_the_relaxed_bare_face": "each element's outermost atom lies at a depth of 0.0 Å for O and 0.3 Å for Co", "space_group_note": "The group is that without the spins. The cell was relaxed in a magnetic order of lower symmetry.", "hse06_gap_eV": 3.2, "r2scan_rvv10_gap_without_spin_orbit_coupling_eV": 1.04, "spin_orbit_coupling_included": false, "bare_ionisation_energy_eV": 7.32, "bare_electron_affinity_eV": 4.12}, "film": {"formula": "BaTe3", "space_group": "P-42_1m", "lattice_lengths_A": [7.971, 7.971, 4.426], "face": "(001)", "cells_in_the_ending": 1, "outer_planes_before_relaxing": "Te₂, Te at 1.7 Å, Ba₂ at 2.2 Å, Te at 2.7 Å (the cut goes through a plane of Te₄, and leaves it partly filled, with Te₂)", "on_the_relaxed_bare_face": "each element's outermost atom lies at a depth of 0.0 Å for Te and 2.0 Å for Ba", "note": "The lattice lengths are the unstrained crystal's, and the bare levels the strained film's.", "hse06_gap_eV": 1.38, "r2scan_rvv10_gap_without_spin_orbit_coupling_eV": 1.07, "spin_orbit_coupling_included": true, "bare_ionisation_energy_eV": 6.11, "bare_electron_affinity_eV": 4.73}, "fit": "1 cell of BaTe₃(001) on 2 of Co₃O₄(100), with [010] along [001], in 64.4 Å² and 194 atoms; the film is strained by +0.7% and +0.7% in the plane and −0.2% along its normal", "values": {"valence_offset_eV": 0.67, "conduction_offset_eV": -1.15, "work_of_separation_J_per_m2": 1.41, "shortest_distance_across_A": 2.07, "interface_dipole_eV": -0.54, "alignment": "straddling (type I), with the lower conduction edge in BaTe₃ and the higher valence edge in BaTe₃"}, "standard_errors": {}, "definitions": {"valence_offset_eV": "The film's valence edge less the substrate's.", "conduction_offset_eV": "The film's conduction edge less the substrate's.", "work_of_separation_J_per_m2": "The energy to part the interface into two relaxed slabs, with the film still strained.", "shortest_distance_across_A": "The shortest distance between an atom of the substrate and one of the film.", "interface_dipole_eV": "How far joining raises the film's levels against the substrate's, from where a common vacuum level puts them."}, "search": ["the learned potential PET-MAD, with D3's dispersion, relaxed 32 placings, and has a work of separation of 1.91 J/m² for this one", "Co₃O₄ ends, before relaxing and in one cell of its face, in CoO₂, Co at 1.1 Å, Co₂O₄ at 2.1 Å (the cut goes through a plane of Co₂O₄, and leaves it partly filled, with CoO₂)", "BaTe₃ ends, before relaxing and in one cell of its face, in Te₂, Te at 1.7 Å, Ba₂ at 2.2 Å, Te at 2.7 Å (the cut goes through a plane of Te₄, and leaves it partly filled, with Te₂)", "the potential has no spin, and was given Ni in place of Co", "in the search, magnetic Co₃O₄ kept its bulk's structure throughout"], "other_endings": [], "bonding": "shortest distance across 2.07 Å (Te–O, the film's atom first); contacts within 1.17 times their covalent radii and 0.7 Å of both atoms' shortest: Te–O 3.1 per nm² at 2.07–2.10 Å, Ba–O 3.1 per nm² at 2.52–2.62 Å, Te–Co 6.2 per nm² at 2.59–2.63 Å", "magnetism": ["bulk Co₃O₄ is antiferromagnetic, with 2.5 µB on Co, which came lowest from 2 collinear starts in VASP's r²SCAN before it was relaxed, by 16 meV for each magnetic atom; longer and non-collinear orders weren't tried, and the real crystal's may differ", "in our DFT code's spheres, which differ from VASP's, its magnetic atoms nearest the interface have 2.2 µB on Co, against 2.3 µB on Co at the bare face; inside the slab they have 2.3 µB on Co", "Co₃O₄'s cells are counted as magnetic ones, and its slab's moments needn't cancel", "with spins started as in the bulk, the joined cell has −2.0 µB, and its parts −6.0"], "moments_of_the_structures_atoms_bohr_magnetons": [-0.51, 0.7, 0.01, -2.51, 0.11, -0.02, -0.04, -0.02, -0.09, -0.07, 2.3, -0.06, -0.06, -0.0, -0.0, 0.04, 0.04, -2.34, 0.05, 0.05, -0.0, -0.0, -0.05, -0.05, 2.33, -0.05, -0.05, -0.0, -0.0, 0.05, 0.05, -2.33, 0.05, 0.05, -0.0, -0.0, -0.05, -0.05, 2.33, -0.05, -0.05, -0.0, -0.0, 0.05, 0.05, -2.33, 0.05, 0.05, -0.0, -0.0, -0.05, -0.05, 2.33, -0.05, -0.05, 0.0, -0.0, 0.05, 0.05, -2.33, 0.05, 0.05, -0.01, 0.01, -0.06, -0.05, 2.32, -0.04, -0.05, 0.0, -0.05, 0.02, 0.13, -2.2, 0.03, 1.07, 0.15, -0.51, 0.7, 0.01, -2.51, 0.11, -0.02, -0.04, -0.02, -0.09, -0.07, 2.3, -0.06, -0.06, -0.0, -0.0, 0.04, 0.04, -2.34, 0.05, 0.05, -0.0, -0.0, -0.05, -0.05, 2.33, -0.05, -0.05, -0.0, -0.0, 0.05, 0.05, -2.33, 0.05, 0.05, -0.0, -0.0, -0.05, -0.05, 2.33, -0.05, -0.05, -0.0, -0.0, 0.05, 0.05, -2.33, 0.05, 0.05, -0.0, -0.0, -0.05, -0.05, 2.33, -0.05, -0.05, -0.0, -0.0, 0.05, 0.05, -2.33, 0.05, 0.05, -0.01, 0.0, -0.05, -0.05, 2.32, -0.04, -0.06, 0.02, -0.06, 0.12, 0.1, -2.25, 0.11, 2.17, -0.09, -0.0, -0.0, -0.0, -0.0, -0.0, -0.0, -0.0, -0.0, -0.0, -0.0, -0.0, -0.0, -0.0, -0.0, -0.0, -0.0, 0.0, -0.0, -0.0, -0.0, -0.0, -0.0, -0.0, -0.0, -0.0, -0.01, -0.0, -0.0, -0.0, -0.01, -0.0, -0.02, -0.02, -0.09, -0.04, 0.0, -0.0, -0.03, 0.01, -0.01], "structure": {"cell_A": [[5.674, 5.674, 0.0], [-5.674, 5.674, 0.0], [0.0, 0.0, 57.6]], "symbols": "O Co O Co O O Co Co O O Co O O Co Co O O Co O O Co Co O O Co O O Co Co O O Co O O Co Co O O Co O O Co Co O O Co O O Co Co O O Co O O Co Co O O Co O O Co Co O O Co O O Co Co O O Co O Co O O Co O Co O O Co Co O O Co O O Co Co O O Co O O Co Co O O Co O O Co Co O O Co O O Co Co O O Co O O Co Co O O Co O O Co Co O O Co O O Co Co O O Co O O Co Co O O Co O O Co Co O O Co O Co O Te Te Te Ba Ba Te Te Te Te Te Te Ba Ba Te Te Te Te Te Te Ba Ba Te Te Te Te Te Te Ba Ba Te Te Te Te Te Te Ba Ba Te Te Te", "substrate_atoms": 154, "positions_from_the_learned_potential_A": [[4.11, 5.67, 6.61], [-2.84, 7.09, 6.71], [1.56, 2.84, 6.81], [-0.0, 5.67, 7.71], [2.84, 4.11, 8.61], [-2.84, 7.24, 8.61], [1.42, 2.84, 8.72], [-1.42, 8.51, 8.72], [-0.0, 1.56, 8.82], [-0.0, 4.11, 8.82], [2.84, 5.67, 9.72], [-1.27, 8.51, 10.62], [1.27, 2.84, 10.62], [0.0, 4.26, 10.72], [-0.0, 7.09, 10.72], [1.27, 5.67, 10.83], [4.4, 5.67, 10.83], [2.84, 2.84, 11.73], [0.0, 1.27, 12.63], [0.0, 4.4, 12.63], [-1.42, 5.67, 12.73], [-4.26, 5.67, 12.73], [2.84, 4.4, 12.83], [-2.84, 6.95, 12.83], [0.0, 2.84, 13.73], [-4.11, 5.67, 14.63], [-1.56, 5.67, 14.63], [-2.84, 7.09, 14.73], [2.84, 4.26, 14.73], [-1.56, 8.51, 14.84], [1.56, 2.84, 14.84], [-0.0, 5.67, 15.74], [2.84, 4.11, 16.64], [-2.84, 7.24, 16.64], [1.42, 2.84, 16.74], [-1.42, 8.51, 16.74], [0.0, 1.56, 16.84], [0.0, 4.11, 16.84], [-2.84, 5.67, 17.74], [-1.27, 8.51, 18.64], [1.27, 2.84, 18.64], [-0.0, 4.26, 18.75], [-0.0, 1.42, 18.75], [-4.4, 5.67, 18.85], [-1.27, 5.67, 18.85], [2.84, 2.84, 19.75], [0.0, 1.27, 20.65], [0.0, 4.4, 20.65], [-1.42, 5.67, 20.75], [-4.26, 5.67, 20.75], [2.84, 4.4, 20.86], [-2.84, 6.95, 20.86], [0.0, 2.84, 21.76], [-4.11, 5.67, 22.65], [4.11, 5.67, 22.65], [-2.84, 7.09, 22.76], [2.84, 4.26, 22.76], [-1.56, 8.51, 22.86], [1.56, 2.84, 22.86], [0.0, 0.0, 23.76], [2.84, 4.11, 24.66], [-2.84, 7.24, 24.66], [1.42, 2.84, 24.76], [-1.42, 8.51, 24.76], [0.0, 1.56, 24.87], [0.0, 4.11, 24.87], [2.84, 5.67, 25.77], [-1.27, 8.51, 26.67], [1.27, 2.84, 26.67], [-0.0, 4.26, 26.77], [0.0, 1.42, 26.77], [1.27, 5.67, 26.87], [4.4, 5.67, 26.87], [2.84, 2.84, 27.77], [0.0, 4.4, 28.67], [1.42, 5.67, 28.78], [-2.84, 6.95, 28.88], [-1.56, 5.67, 6.61], [2.84, 7.09, 6.71], [1.56, 8.51, 6.81], [-0.0, 11.35, 7.71], [-2.84, 4.11, 8.61], [2.84, 7.24, 8.61], [1.42, 8.51, 8.72], [-1.42, 2.84, 8.72], [-0.0, 7.24, 8.82], [-0.0, 9.78, 8.82], [-2.84, 5.67, 9.72], [-1.27, 2.84, 10.62], [1.27, 8.51, 10.62], [0.0, 9.93, 10.72], [-0.0, 1.42, 10.72], [-4.4, 5.67, 10.83], [-1.27, 5.67, 10.83], [2.84, 8.51, 11.73], [0.0, 6.95, 12.63], [0.0, 10.08, 12.63], [4.26, 5.67, 12.73], [1.42, 5.67, 12.73], [-2.84, 4.4, 12.83], [2.84, 6.95, 12.83], [0.0, 8.51, 13.73], [1.56, 5.67, 14.63], [4.11, 5.67, 14.63], [2.84, 7.09, 14.73], [-2.84, 4.26, 14.73], [-1.56, 2.84, 14.84], [1.56, 8.51, 14.84], [5.67, 5.67, 15.74], [-2.84, 4.11, 16.64], [2.84, 7.24, 16.64], [1.42, 8.51, 16.74], [-1.42, 2.84, 16.74], [0.0, 7.24, 16.84], [0.0, 9.78, 16.84], [2.84, 5.67, 17.74], [-1.27, 2.84, 18.64], [1.27, 8.51, 18.64], [-0.0, 9.93, 18.75], [-0.0, 7.09, 18.75], [1.27, 5.67, 18.85], [4.4, 5.67, 18.85], [2.84, 8.51, 19.75], [0.0, 6.95, 20.65], [0.0, 10.08, 20.65], [4.26, 5.67, 20.75], [1.42, 5.67, 20.75], [-2.84, 4.4, 20.86], [2.84, 6.95, 20.86], [0.0, 8.51, 21.76], [1.56, 5.67, 22.65], [-1.56, 5.67, 22.65], [2.84, 7.09, 22.76], [-2.84, 4.26, 22.76], [-1.56, 2.84, 22.86], [1.56, 8.51, 22.86], [0.0, 5.67, 23.76], [-2.84, 4.11, 24.66], [2.84, 7.24, 24.66], [1.42, 8.51, 24.76], [-1.42, 2.84, 24.76], [0.0, 7.24, 24.87], [0.0, 9.78, 24.87], [-2.84, 5.67, 25.77], [-1.27, 2.84, 26.67], [1.27, 8.51, 26.67], [0.0, 9.93, 26.77], [-0.0, 7.09, 26.77], [-4.4, 5.67, 26.87], [-1.27, 5.67, 26.87], [2.84, 8.51, 27.77], [0.0, 10.08, 28.67], [-4.26, 5.67, 28.78], [2.84, 6.95, 28.88], [0.54, 1.11, 50.99], [0.53, 7.95, 50.99], [0.54, 10.2, 49.35], [3.37, 7.36, 48.93], [-2.3, 7.36, 48.92], [0.55, 4.55, 48.15], [-1.82, 4.53, 46.66], [2.92, 4.53, 46.67], [0.54, 1.19, 46.62], [0.54, 7.87, 46.63], [0.55, 10.2, 45.01], [3.39, 7.37, 44.47], [-2.29, 7.37, 44.47], [0.55, 4.54, 43.92], [-1.72, 4.55, 42.28], [2.83, 4.52, 42.28], [0.56, 1.14, 42.24], [0.54, 7.92, 42.25], [0.55, 10.2, 40.6], [3.39, 7.37, 40.05], [-2.29, 7.37, 40.05], [0.55, 4.54, 39.51], [-1.72, 4.55, 37.86], [2.83, 4.52, 37.86], [0.56, 1.14, 37.82], [0.54, 7.92, 37.83], [0.55, 10.2, 36.18], [3.39, 7.37, 35.64], [-2.29, 7.37, 35.64], [0.55, 4.54, 35.09], [-1.76, 4.58, 33.57], [2.87, 4.64, 33.34], [0.66, 1.3, 33.25], [0.55, 8.1, 33.61], [-4.81, 5.01, 31.26], [3.25, 7.55, 31.31], [-2.07, 7.4, 31.27], [1.04, 4.62, 31.06], [-1.99, 4.63, 29.19], [3.71, 4.62, 29.2]], "relaxed_positions_A": [[4.11, 5.67, 6.61], [-2.84, 7.09, 6.71], [1.56, 2.84, 6.81], [0.0, 5.67, 7.71], [2.84, 4.11, 8.61], [-2.84, 7.24, 8.61], [1.42, 2.84, 8.72], [-1.42, 8.51, 8.72], [0.0, 1.56, 8.82], [0.0, 4.11, 8.82], [2.84, 5.67, 9.72], [-1.27, 8.51, 10.62], [1.27, 2.84, 10.62], [0.0, 4.26, 10.72], [0.0, 7.09, 10.72], [1.27, 5.67, 10.83], [4.4, 5.67, 10.83], [2.84, 2.84, 11.73], [0.0, 1.27, 12.63], [0.0, 4.4, 12.63], [-1.42, 5.67, 12.73], [-4.26, 5.67, 12.73], [2.84, 4.4, 12.83], [-2.84, 6.95, 12.83], [0.0, 2.84, 13.73], [-4.11, 5.67, 14.63], [-1.56, 5.67, 14.63], [-2.84, 7.09, 14.73], [2.84, 4.26, 14.73], [-1.56, 8.51, 14.84], [1.56, 2.84, 14.84], [0.0, 5.67, 15.74], [2.84, 4.11, 16.64], [-2.84, 7.24, 16.64], [1.42, 2.84, 16.74], [-1.42, 8.51, 16.74], [0.0, 1.56, 16.84], [0.0, 4.11, 16.84], [-2.84, 5.67, 17.74], [-1.27, 8.51, 18.64], [1.27, 2.84, 18.64], [0.0, 4.26, 18.75], [0.0, 1.42, 18.75], [-4.4, 5.67, 18.85], [-1.27, 5.67, 18.85], [2.84, 2.84, 19.75], [0.0, 1.27, 20.65], [0.0, 4.4, 20.65], [-1.42, 5.67, 20.75], [-4.26, 5.67, 20.75], [2.84, 4.4, 20.86], [-2.84, 6.95, 20.86], [0.0, 2.84, 21.76], [-4.11, 5.67, 22.65], [4.11, 5.67, 22.65], [-2.84, 7.09, 22.76], [2.84, 4.26, 22.76], [-1.56, 8.51, 22.86], [1.56, 2.84, 22.86], [-0.0, -0.03, 23.76], [2.84, 4.11, 24.66], [-2.84, 7.23, 24.65], [1.43, 2.83, 24.76], [-1.43, 8.5, 24.77], [0.01, 1.58, 24.81], [0.01, 4.1, 24.86], [2.86, 5.65, 25.82], [-1.3, 8.49, 26.69], [1.3, 2.83, 26.66], [-0.01, 4.26, 26.77], [0.0, 1.38, 26.68], [1.26, 5.7, 26.92], [4.46, 5.7, 26.79], [2.79, 2.69, 27.89], [0.03, 4.27, 28.61], [1.35, 5.67, 28.87], [-3.64, 7.25, 29.21], [-1.56, 5.67, 6.61], [2.84, 7.09, 6.71], [1.56, 8.51, 6.81], [0.0, 11.35, 7.71], [-2.84, 4.11, 8.61], [2.84, 7.24, 8.61], [1.42, 8.51, 8.72], [-1.42, 2.84, 8.72], [0.0, 7.24, 8.82], [0.0, 9.78, 8.82], [-2.84, 5.67, 9.72], [-1.27, 2.84, 10.62], [1.27, 8.51, 10.62], [0.0, 9.93, 10.72], [0.0, 1.42, 10.72], [-4.4, 5.67, 10.83], [-1.27, 5.67, 10.83], [2.84, 8.51, 11.73], [0.0, 6.95, 12.63], [0.0, 10.08, 12.63], [4.26, 5.67, 12.73], [1.42, 5.67, 12.73], [-2.84, 4.4, 12.83], [2.84, 6.95, 12.83], [0.0, 8.51, 13.73], [1.56, 5.67, 14.63], [4.11, 5.67, 14.63], [2.84, 7.09, 14.73], [-2.84, 4.26, 14.73], [-1.56, 2.84, 14.84], [1.56, 8.51, 14.84], [5.67, 5.67, 15.74], [-2.84, 4.11, 16.64], [2.84, 7.24, 16.64], [1.42, 8.51, 16.74], [-1.42, 2.84, 16.74], [0.0, 7.24, 16.84], [0.0, 9.78, 16.84], [2.84, 5.67, 17.74], [-1.27, 2.84, 18.64], [1.27, 8.51, 18.64], [0.0, 9.93, 18.75], [0.0, 7.09, 18.75], [1.27, 5.67, 18.85], [4.4, 5.67, 18.85], [2.84, 8.51, 19.75], [0.0, 6.95, 20.65], [0.0, 10.08, 20.65], [4.26, 5.67, 20.75], [1.42, 5.67, 20.75], [-2.84, 4.4, 20.86], [2.84, 6.95, 20.86], [0.0, 8.51, 21.76], [1.56, 5.67, 22.65], [-1.56, 5.67, 22.65], [2.84, 7.09, 22.76], [-2.84, 4.26, 22.76], [-1.56, 2.84, 22.86], [1.56, 8.51, 22.86], [-0.0, 5.66, 23.76], [-2.84, 4.1, 24.65], [2.83, 7.23, 24.66], [1.42, 8.51, 24.76], [-1.42, 2.83, 24.75], [0.0, 7.25, 24.84], [-0.01, 9.76, 24.87], [-2.8, 5.66, 25.78], [-1.28, 2.81, 26.66], [1.28, 8.51, 26.66], [-0.0, 9.94, 26.78], [-0.01, 7.06, 26.72], [-4.41, 5.67, 26.8], [-1.22, 5.67, 26.81], [2.82, 8.32, 27.8], [0.15, 10.03, 28.63], [-4.12, 5.6, 28.82], [2.22, 7.2, 29.12], [0.56, 1.03, 51.21], [0.55, 7.87, 51.22], [0.56, 10.12, 49.57], [3.39, 7.28, 49.15], [-2.28, 7.28, 49.15], [0.57, 4.47, 48.37], [-1.8, 4.45, 46.89], [2.94, 4.45, 46.9], [0.56, 1.11, 46.84], [0.56, 7.78, 46.85], [0.57, 10.12, 45.24], [3.41, 7.29, 44.7], [-2.27, 7.29, 44.69], [0.57, 4.46, 44.15], [-1.7, 4.47, 42.5], [2.85, 4.44, 42.51], [0.58, 1.06, 42.46], [0.56, 7.84, 42.48], [0.57, 10.12, 40.82], [3.41, 7.29, 40.28], [-2.27, 7.29, 40.28], [0.57, 4.46, 39.73], [-1.7, 4.47, 38.08], [2.85, 4.44, 38.09], [0.58, 1.06, 38.05], [0.56, 7.84, 38.06], [0.57, 10.12, 36.41], [3.41, 7.29, 35.86], [-2.27, 7.29, 35.86], [0.57, 4.46, 35.32], [-1.69, 4.45, 33.71], [2.85, 4.48, 33.57], [0.65, 1.14, 33.59], [0.62, 7.86, 33.64], [-4.79, 4.57, 31.96], [3.38, 7.31, 31.35], [-2.2, 7.22, 31.39], [1.26, 4.42, 31.18], [-1.86, 4.44, 29.43], [3.92, 4.37, 29.51]], "largest_force_eV_per_A": 0.184}, "notes_on_the_results": {"warnings": ["Alone, the slab of Co₃O₄ has states deep in its gap, as a face that isn't fully reconstructed does. Its bare levels, the dipole and the work may therefore be far from a real surface's, and so may the line-up where the crystals hardly bond.", "BaTe₃'s bare levels, and so the dipole, are those of its partly filled plane, and may be far from a real surface's. So may the line-up, where the crystals hardly bond.", "Relaxation hadn't settled in the joined cell (0.18 eV/Å)."]}, "run_times": ["structure search with the learned potential PET-MAD and D3 (194 atoms): 452 s on 16 vCPUs (AMD EPYC).", "r²SCAN+rVV10 potentials and edges of a bulk crystal in our DFT code, 2 runs (8 to 14 atoms): 6 to 15 s each on 16 vCPUs (AMD EPYC).", "HSE06 band edges of a bulk crystal in our DFT code, 2 runs (8 to 14 atoms): 31 to 32 s each on 16 vCPUs (AMD EPYC, Intel Xeon).", "r²SCAN+rVV10 relaxation of a slab in our DFT code, 5 runs (40 to 194 atoms): 63 to 4,320 s each on 16 vCPUs (AMD EPYC, Intel Xeon).", "r²SCAN+rVV10 single point of a slab in our DFT code, 3 runs (40 to 194 atoms): 67 to 1,046 s each on 16 vCPUs (AMD EPYC, Intel Xeon)."]}